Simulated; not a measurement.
{"series": "Adsorption of the compounds SiX4 on a free monolayer of WSe₂, beyond DFT", "what_changes": "the ligands", "about": "These values are gathered from the members' own records, and the series may have further members that aren't given here. A pair of members is compared in the methods that have both. The methods disagree on it if two put it in opposite orders, each by more than any stated margin, and it's otherwise too close to tell if one is within that margin. Signs are counted likewise. A percentage is null where the mean size is within the margin. Agreement between methods doesn't show that they're right.", "quantities": [{"quantity": "adsorption energy, in eV", "methods_and_checks": ["Plane-wave PAW DFT, with one adsorbate in a periodic slab's cell. A learned potential proposed the poses, r²SCAN+rVV10 relaxed the best, and the other functionals took its lowest structure, which they relaxed again on metals and left as it was elsewhere, so another form may be lower in them. Each value is for the lowest structure found in which the adsorbate stays whole, counted from the clean slab and the free adsorbate, and is negative for binding. A member that reacted in every start, or in effect in its lowest structure, is missing. Reactions weren't searched for and no barrier was calculated, so a member with no remark on a lower product may be only metastable too. Members can also differ in their cell, as each one's coverage shows, and unlike surfaces in their slab's thickness and in how fully they're ended. The methods beyond DFT are single points on r²SCAN+rVV10's structures. The RPA takes the whole slab and PBEsol's orbitals, and rSE adds renormalised single excitations. A CCSD(T)-corrected value is RPA+rSE's on the slab, or failing that r²SCAN+rVV10's, plus CCSD(T)'s difference from it on a capped cluster."], "members": [{"member": "SiH4", "note": "0.7 per nm²; no bond to the surface; in r²SCAN+rVV10 its class is unchecked against measurements; in RPA+rSE its class is unchecked against measurements", "RPA+rSE": -0.17, "RPA": -0.14, "r²SCAN+rVV10": -0.18, "rev-vdW-DF2": -0.18, "RPBE-D3": -0.23, "HSE06-D3": -0.33, "ωB97M-V": -0.23}, {"member": "SiCl4", "note": "0.7 per nm²; no bond to the surface; in r²SCAN+rVV10 its class is unchecked against measurements; in RPA+rSE its class is unchecked against measurements", "RPA+rSE": -0.37, "RPA": -0.33, "r²SCAN+rVV10": -0.38, "rev-vdW-DF2": -0.35, "RPBE-D3": -0.46, "HSE06-D3": -0.67, "ωB97M-V": -0.48}], "agreement": {"margin": 0.05, "all methods": {"on_each_member's_sign": {"agree": 2, "disagree": 0}, "on_each_pair's_order": {"agree": 1, "disagree": 0}}, "RPA against RPA+rSE": {"on_each_member's_sign": {"agree": 2, "disagree": 0}, "on_each_pair's_order": {"agree": 1, "disagree": 0}, "mean_difference": 0.035, "mean_absolute_difference_as_percent_of_the_mean_size": 13.0, "mean_absolute_difference_in_changes_between_members_as_percent_of_their_mean_size": 5.0}, "r²SCAN+rVV10 against RPA+rSE": {"on_each_member's_sign": {"agree": 2, "disagree": 0}, "on_each_pair's_order": {"agree": 1, "disagree": 0}, "mean_difference": -0.01, "mean_absolute_difference_as_percent_of_the_mean_size": 3.7, "mean_absolute_difference_in_changes_between_members_as_percent_of_their_mean_size": 0.0}, "rev-vdW-DF2 against RPA+rSE": {"on_each_member's_sign": {"agree": 2, "disagree": 0}, "on_each_pair's_order": {"agree": 1, "disagree": 0}, "mean_difference": 0.005, "mean_absolute_difference_as_percent_of_the_mean_size": 5.6, "mean_absolute_difference_in_changes_between_members_as_percent_of_their_mean_size": 15.0}, "RPBE-D3 against RPA+rSE": {"on_each_member's_sign": {"agree": 2, "disagree": 0}, "on_each_pair's_order": {"agree": 1, "disagree": 0}, "mean_difference": -0.075, "mean_absolute_difference_as_percent_of_the_mean_size": 27.8, "mean_absolute_difference_in_changes_between_members_as_percent_of_their_mean_size": 15.0}, "HSE06-D3 against RPA+rSE": {"on_each_member's_sign": {"agree": 2, "disagree": 0}, "on_each_pair's_order": {"agree": 1, "disagree": 0}, "mean_difference": -0.23, "mean_absolute_difference_as_percent_of_the_mean_size": 85.2, "mean_absolute_difference_in_changes_between_members_as_percent_of_their_mean_size": 70.0}, "ωB97M-V against RPA+rSE": {"on_each_member's_sign": {"agree": 2, "disagree": 0}, "on_each_pair's_order": {"agree": 1, "disagree": 0}, "mean_difference": -0.085, "mean_absolute_difference_as_percent_of_the_mean_size": 31.5, "mean_absolute_difference_in_changes_between_members_as_percent_of_their_mean_size": 25.0}}}]}